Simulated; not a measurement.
{"material": "R3m MoS₂(0001) on I-42m Cu₂HgSiTe₄(103)", "family": "junctions of semiconductors and insulators", "design": {"substrate": "Cu2HgSiTe4", "film": "MoS2 R3m", "fit": 1}, "method": "One abrupt interface between two stoichiometric slabs in vacuum, at 0 K, with the film strained to the substrate. Indices are on the axes of each space group's standard setting. Each crystal was relaxed beforehand in r²SCAN+rVV10 in VASP. The learned potential PET-MAD ranked its faces and endings, and with D3 chose the arrangement, and but for magnetic metals and some other magnets set the film's thinning and inner displacements and each slab's far face, which DFT holds as they are. r²SCAN+rVV10 in our DFT code (PAW, 480 eV, dipole correction) relaxed up to 6 Å on each side of the interface, and the same atoms of each slab alone, for up to three pairs of endings. The values are those of the pair with the highest work of separation less the cost of its two cuts, which is the potential's less what the bare slabs gain in DFT. Band edges are those of the unstrained bulk crystals in HSE06, plus any spin–orbit shift from r²SCAN in VASP, lined up by the atoms' potentials in each slab's middle, and followed to the interface along any field there.", "check_against_measurements": {"summary": "The valence offsets were compared with published measurements on 103 pairs, whatever face was measured, and the conduction offsets on 40, many of them derived from measured gaps. They were 0.91 and 0.93 eV off (root mean square). Half of the valence offsets were within 0.38 eV, but 19 missed by over 1 eV, and the worst by 3.9 eV. Sorted afterwards, those with a face that is said to be made neutral by a partly filled plane, or with a warning of a field, did no better than predicting no change, and those with a gap of over 6 eV were about 1.2 eV off. The work and the dipole are unchecked. About a fifth of the library was added after this comparison: most of its magnets, ordered alloys and semimetals, every crystal of over 24 atoms, and those with Pr, Nd or a noble gas.", "properties": {"valence offset": {"bar": "missed, with a mean error in a change of 0.92 eV, against a bar of 0.35 and 1.76 for predicting no change", "least_change_taken_as_resolved": "0.95 eV"}, "conduction offset": {"bar": "missed, with a mean error in a change of 0.70 eV, against a bar of 0.35 and 1.42 for predicting no change", "least_change_taken_as_resolved": "0.95 eV"}}}, "known_limit": "Our DFT code often warns that a k-mesh, which is shifted off Γ, lacks the crystal's symmetry. For 107 bulk crystals with that warning, the HSE06 gaps were within 0.1 eV of VASP's. Its effect on the slabs is untested.", "warnings": ["Spin–orbit coupling may close or invert Cu₂HgSiTe₄'s gap, which these edges don't allow for, so they may be out by a few tenths of an eV.", "Nothing tests how far the two crystals would react in time, or whether this interface could be grown. Other faces, endings or oxygen contents can give very different values."], "caution": "Some of these results are doubtful; see the notes after them.", "substrate": {"formula": "Cu2HgSiTe4", "space_group": "I-42m", "lattice_lengths_A": [6.121, 6.121, 11.793], "face": "(103)", "cells_in_the_ending": 1, "outer_planes_before_relaxing": "Cu, Te at 0.4 Å, Hg at 0.8 Å, Te at 1.3 Å", "on_the_relaxed_bare_face": "each element's outermost atom lies at a depth of 0.0 Å for Te, 0.8 Å for Cu, 1.1 Å for Hg and 2.2 Å for Si", "hse06_gap_eV": 0.69, "r2scan_rvv10_gap_without_spin_orbit_coupling_eV": 0.3, "spin_orbit_coupling_included": true, "bare_ionisation_energy_eV": 4.96, "bare_electron_affinity_eV": 4.27}, "film": {"formula": "MoS2", "space_group": "R3m", "lattice_lengths_A": [3.178, 3.178, 18.608], "face": "(0001)", "cells_in_the_ending": 1, "outer_planes_before_relaxing": "S, Mo at 1.6 Å", "on_the_relaxed_bare_face": "each element's outermost atom lies at a depth of 0.0 Å for S and 1.6 Å for Mo", "note": "The lattice lengths are the unstrained crystal's, and the bare levels the strained film's.", "hse06_gap_eV": 1.41, "r2scan_rvv10_gap_without_spin_orbit_coupling_eV": 1.02, "spin_orbit_coupling_included": true, "bare_ionisation_energy_eV": 5.62, "bare_electron_affinity_eV": 4.21}, "fit": "8 cells of MoS₂(0001) on 1 of Cu₂HgSiTe₄(103), with [1-210] along [010], in 66.8 Å² and 152 atoms; the film is strained by −0.9% and −3.7% in the plane and +1.5% along its normal", "values": {"valence_offset_eV": -0.73, "conduction_offset_eV": -0.02, "work_of_separation_J_per_m2": 0.28, "shortest_distance_across_A": 2.28, "interface_dipole_eV": -0.07, "alignment": "between types I and II, as the two conduction edges are nearly level"}, "standard_errors": {}, "definitions": {"valence_offset_eV": "The film's valence edge less the substrate's.", "conduction_offset_eV": "The film's conduction edge less the substrate's.", "work_of_separation_J_per_m2": "The energy to part the interface into two relaxed slabs, with the film still strained.", "shortest_distance_across_A": "The shortest distance between an atom of the substrate and one of the film.", "interface_dipole_eV": "How far joining raises the film's levels against the substrate's, from where a common vacuum level puts them."}, "search": ["the learned potential PET-MAD, with D3's dispersion, relaxed 32 placings of 2 pairs of endings, and has a work of separation of 0.31 J/m² for this one", "Cu₂HgSiTe₄ ends, before relaxing and in one cell of its face, in Cu, Te at 0.4 Å, Hg at 0.8 Å, Te at 1.3 Å", "MoS₂ ends, before relaxing and in one cell of its face, in S, Mo at 1.6 Å"], "other_endings": ["in the same DFT with Cu₂HgSiTe₄ ending in Te, Si at 0.6 Å, CuTe at 1.3 Å, Te at 1.8 Å, which ranks 0.07 J/m² behind: valence offset −0.38 eV, conduction offset +0.34 eV, dipole +0.15 eV and work of separation 0.21 J/m², with a bare ionisation energy of 5.09 eV for Cu₂HgSiTe₄ and S–Te nearest across (its joined cell's furthest atom, of Si, moved 1.18 Å)"], "bonding": "shortest distance across 2.28 Å (S–Cu, the film's atom first); contacts within 1.17 times their covalent radii and 0.7 Å of both atoms' shortest: S–Cu 1.5 per nm² at 2.28 Å", "structure": {"cell_A": [[6.121, 0.0, 0.0], [-3.061, 10.912, 0.0], [0.0, 0.0, 60.48]], "symbols": "Te Si Te Cu Te Hg Te Cu Te Si Te Cu Te Hg Te Cu Te Si Te Cu Te Hg Te Cu Te Si Te Cu Te Hg Te Cu Te Si Te Cu Te Hg Te Cu Te Si Te Cu Te Hg Te Cu Te Si Te Cu Te Hg Te Cu S Mo S S Mo S S Mo S S Mo S S Mo S S Mo S S Mo S S Mo S S Mo S S Mo S S Mo S S Mo S S Mo S S Mo S S Mo S S Mo S S Mo S S Mo S S Mo S S Mo S S Mo S S Mo S S Mo S S Mo S S Mo S S Mo S S Mo S S Mo S S Mo S S Mo S S Mo S S Mo S", "substrate_atoms": 56, "positions_from_the_learned_potential_A": [[1.31, 1.28, 6.73], [-2.62, 10.26, 7.87], [-1.53, 8.1, 7.55], [3.49, 6.19, 8.76], [4.92, 4.15, 8.37], [3.11, 2.07, 8.78], [1.56, 10.51, 9.38], [-0.13, 8.55, 9.66], [1.35, 6.49, 10.01], [0.01, 4.39, 10.56], [1.43, 2.37, 11.11], [-0.01, 0.27, 11.36], [-1.43, 9.26, 11.77], [3.06, 6.98, 12.21], [4.72, 4.72, 12.66], [3.06, 2.82, 13.04], [4.46, 0.69, 13.28], [-0.0, 9.56, 13.86], [1.4, 7.52, 14.45], [0.0, 5.39, 14.69], [1.66, 3.48, 15.07], [0.0, 1.22, 15.52], [-1.4, 9.88, 15.96], [3.06, 7.97, 16.34], [4.46, 5.84, 16.58], [3.06, 3.8, 17.17], [4.46, 1.75, 17.76], [-0.0, 10.54, 18.0], [1.66, 8.63, 18.38], [0.0, 6.37, 18.82], [1.66, 4.11, 19.27], [0.0, 2.2, 19.65], [1.4, 0.08, 19.89], [3.06, 8.95, 20.48], [-1.66, 6.9, 21.06], [3.06, 4.78, 21.3], [4.72, 2.87, 21.68], [3.06, 0.61, 22.13], [1.66, 9.26, 22.58], [0.0, 7.35, 22.96], [1.4, 5.23, 23.2], [0.0, 3.19, 23.79], [1.41, 1.16, 24.36], [3.05, 9.95, 24.64], [-1.42, 8.0, 24.96], [3.02, 5.76, 25.53], [4.67, 3.47, 25.85], [2.88, 1.64, 26.43], [1.34, 10.42, 26.5], [0.01, 8.3, 27.03], [1.39, 6.29, 27.8], [0.45, 3.95, 27.39], [1.91, 2.42, 28.65], [0.45, 0.18, 28.19], [-1.3, 8.74, 29.09], [2.87, 7.21, 29.65], [2.71, 1.53, 53.75], [2.71, 3.34, 52.17], [2.71, 1.53, 50.6], [4.25, 0.58, 47.56], [4.24, 2.39, 45.99], [4.24, 0.58, 44.41], [4.25, 2.4, 41.26], [2.71, 1.48, 39.69], [4.24, 2.4, 38.11], [2.71, 1.47, 35.1], [2.7, 3.27, 33.5], [2.71, 1.44, 31.96], [4.24, 4.26, 53.75], [4.24, 6.07, 52.17], [4.24, 4.26, 50.6], [-0.35, 3.31, 47.56], [-0.35, 5.12, 45.99], [-0.35, 3.31, 44.41], [-0.35, 5.13, 41.26], [4.24, 4.21, 39.69], [-0.35, 5.13, 38.11], [4.23, 4.19, 35.07], [4.24, 5.99, 33.48], [4.24, 4.17, 31.91], [-0.35, 1.53, 53.75], [-0.35, 3.34, 52.17], [-0.35, 1.53, 50.6], [1.18, 0.58, 47.56], [1.18, 2.39, 45.99], [1.18, 0.58, 44.41], [1.18, 2.4, 41.26], [-0.35, 1.48, 39.69], [1.18, 2.4, 38.11], [-0.36, 1.47, 35.1], [-0.36, 3.27, 33.5], [-0.36, 1.45, 31.94], [1.18, 4.26, 53.75], [1.18, 6.07, 52.17], [1.18, 4.26, 50.6], [2.71, 3.31, 47.56], [2.71, 5.12, 45.99], [2.71, 3.31, 44.41], [2.71, 5.13, 41.26], [1.18, 4.21, 39.69], [2.71, 5.13, 38.11], [1.17, 4.19, 35.07], [1.17, 5.99, 33.48], [1.17, 4.18, 31.92], [2.71, 6.98, 53.75], [2.71, 8.79, 52.17], [2.71, 6.99, 50.6], [4.25, 6.04, 47.56], [-1.88, 7.85, 45.99], [4.24, 6.04, 44.41], [-1.88, 7.86, 41.26], [2.71, 6.94, 39.69], [-1.88, 7.86, 38.11], [2.71, 6.9, 35.06], [2.69, 8.72, 33.52], [2.7, 6.93, 31.88], [-0.35, 6.98, 53.75], [-0.35, 8.79, 52.17], [-0.35, 6.99, 50.6], [1.18, 6.04, 47.56], [1.18, 7.85, 45.99], [1.18, 6.04, 44.41], [1.18, 7.86, 41.26], [-0.35, 6.94, 39.69], [1.18, 7.86, 38.11], [-0.36, 6.9, 35.08], [-0.35, 8.72, 33.52], [-0.35, 6.91, 31.93], [1.18, 9.71, 53.75], [4.24, 0.61, 52.17], [1.18, 9.71, 50.6], [2.71, 8.77, 47.56], [2.71, 10.58, 45.99], [2.71, 8.77, 44.41], [2.71, 10.58, 41.26], [1.18, 9.67, 39.69], [2.71, 10.59, 38.11], [1.17, 9.64, 35.1], [4.23, 0.53, 33.53], [1.17, 9.65, 31.94], [-1.88, 9.71, 53.75], [1.18, 0.61, 52.17], [-1.88, 9.71, 50.6], [-0.35, 8.77, 47.56], [-0.35, 10.58, 45.99], [-0.35, 8.77, 44.41], [-0.35, 10.58, 41.26], [-1.88, 9.67, 39.69], [-0.35, 10.59, 38.11], [-1.89, 9.64, 35.1], [1.17, 0.55, 33.54], [-1.9, 9.67, 31.99]], "relaxed_positions_A": [[1.31, 1.28, 6.73], [-2.62, 10.26, 7.87], [-1.53, 8.1, 7.55], [3.49, 6.19, 8.76], [4.92, 4.15, 8.37], [3.11, 2.07, 8.78], [1.56, 10.51, 9.38], [-0.13, 8.55, 9.66], [1.35, 6.49, 10.01], [0.01, 4.39, 10.56], [1.43, 2.37, 11.11], [-0.01, 0.27, 11.36], [-1.43, 9.26, 11.77], [3.06, 6.98, 12.21], [4.72, 4.72, 12.66], [3.06, 2.82, 13.04], [4.46, 0.69, 13.28], [0.0, 9.56, 13.86], [1.4, 7.52, 14.45], [0.0, 5.39, 14.69], [1.66, 3.48, 15.07], [0.0, 1.22, 15.52], [-1.4, 9.88, 15.96], [3.06, 7.97, 16.34], [4.46, 5.84, 16.58], [3.06, 3.8, 17.17], [4.46, 1.75, 17.76], [0.0, 10.54, 18.0], [1.66, 8.63, 18.38], [0.0, 6.37, 18.82], [1.66, 4.11, 19.27], [0.0, 2.2, 19.65], [1.4, 0.08, 19.89], [3.06, 8.95, 20.48], [-1.66, 6.9, 21.06], [3.06, 4.78, 21.3], [4.72, 2.87, 21.68], [3.06, 0.61, 22.13], [1.66, 9.26, 22.58], [0.0, 7.35, 22.96], [1.4, 5.23, 23.2], [0.0, 3.19, 23.79], [1.42, 1.15, 24.37], [3.05, 9.95, 24.63], [-1.43, 7.99, 24.95], [3.04, 5.74, 25.48], [4.68, 3.46, 25.88], [2.9, 1.64, 26.41], [1.33, 10.41, 26.48], [0.02, 8.27, 27.02], [1.42, 6.26, 27.79], [0.44, 3.96, 27.43], [1.87, 2.36, 28.63], [0.39, 0.15, 28.17], [-1.27, 8.74, 29.1], [2.91, 7.2, 29.62], [2.7, 1.54, 53.83], [2.7, 3.35, 52.26], [2.7, 1.54, 50.68], [4.24, 0.6, 47.65], [4.23, 2.41, 46.08], [4.23, 0.6, 44.5], [4.24, 2.42, 41.35], [2.7, 1.5, 39.78], [4.23, 2.42, 38.2], [2.71, 1.49, 35.1], [2.71, 3.28, 33.49], [2.71, 1.45, 31.95], [4.23, 4.27, 53.83], [4.23, 6.08, 52.26], [4.23, 4.27, 50.68], [-0.36, 3.32, 47.65], [-0.36, 5.13, 46.08], [-0.36, 3.32, 44.5], [-0.36, 5.14, 41.35], [4.23, 4.22, 39.78], [-0.36, 5.14, 38.2], [4.24, 4.21, 35.05], [4.24, 6.01, 33.47], [4.24, 4.19, 31.89], [-0.36, 1.54, 53.83], [-0.36, 3.35, 52.26], [-0.36, 1.54, 50.68], [1.17, 0.6, 47.65], [1.17, 2.41, 46.08], [1.17, 0.6, 44.5], [1.17, 2.42, 41.35], [-0.36, 1.5, 39.78], [1.17, 2.42, 38.2], [-0.36, 1.49, 35.1], [-0.35, 3.28, 33.48], [-0.35, 1.46, 31.93], [1.17, 4.27, 53.83], [1.17, 6.08, 52.26], [1.17, 4.27, 50.68], [2.7, 3.32, 47.65], [2.7, 5.13, 46.08], [2.7, 3.32, 44.5], [2.7, 5.14, 41.35], [1.17, 4.22, 39.78], [2.7, 5.14, 38.2], [1.18, 4.2, 35.06], [1.18, 6.01, 33.48], [1.18, 4.19, 31.9], [2.7, 7.0, 53.83], [2.7, 8.81, 52.26], [2.7, 7.0, 50.68], [4.24, 6.05, 47.65], [-1.89, 7.86, 46.08], [4.23, 6.05, 44.5], [-1.89, 7.87, 41.35], [2.7, 6.95, 39.78], [-1.89, 7.87, 38.2], [2.71, 6.91, 35.05], [2.7, 8.74, 33.51], [2.71, 6.95, 31.87], [-0.36, 7.0, 53.83], [-0.36, 8.81, 52.26], [-0.36, 7.0, 50.68], [1.17, 6.05, 47.65], [1.17, 7.86, 46.08], [1.17, 6.05, 44.5], [1.17, 7.87, 41.35], [-0.36, 6.95, 39.78], [1.17, 7.87, 38.2], [-0.35, 6.91, 35.06], [-0.35, 8.73, 33.51], [-0.34, 6.93, 31.91], [1.17, 9.73, 53.83], [4.23, 0.62, 52.26], [1.17, 9.73, 50.68], [2.7, 8.78, 47.65], [2.7, 10.59, 46.08], [2.7, 8.78, 44.5], [2.7, 10.6, 41.35], [1.17, 9.68, 39.78], [2.7, 10.6, 38.2], [1.17, 9.65, 35.1], [4.24, 0.55, 33.53], [1.17, 9.67, 31.93], [-1.89, 9.73, 53.83], [1.17, 0.62, 52.26], [-1.89, 9.73, 50.68], [-0.36, 8.78, 47.65], [-0.36, 10.59, 46.08], [-0.36, 8.78, 44.5], [-0.36, 10.6, 41.35], [-1.89, 9.68, 39.78], [-0.36, 10.6, 38.2], [-1.89, 9.65, 35.1], [1.18, 0.57, 33.54], [-1.9, 9.68, 31.98]], "largest_force_eV_per_A": 0.067}, "notes_on_the_results": {"warnings": ["Alone, the slab of Cu₂HgSiTe₄ has rearranged, moving an atom of Cu by 1.2 Å. Its bare levels are that slab's, and the work is measured against it."]}, "run_times": ["structure search with the learned potential PET-MAD and D3 (152 atoms): 259 s on 16 vCPUs (AMD EPYC).", "r²SCAN+rVV10 potentials and edges of a bulk crystal in our DFT code, 2 runs (3 to 8 atoms): 9 to 10 s each on 16 vCPUs (AMD EPYC).", "HSE06 band edges of a bulk crystal in our DFT code, 2 runs (3 to 8 atoms): 17 to 24 s each on 16 vCPUs (AMD EPYC).", "r²SCAN+rVV10 relaxation of a slab in our DFT code, 5 runs (56 to 152 atoms): 49 to 466 s each on 16 vCPUs (AMD EPYC).", "r²SCAN+rVV10 single point of a slab in our DFT code, 5 runs (56 to 152 atoms): 49 to 264 s each on 16 vCPUs (AMD EPYC, Intel Xeon)."]}